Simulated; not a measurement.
{"material": "Pmn2₁ AgCu₂PS₄(110) on Pmc2₁ ScAlN₂(100) [wurtzite (11-20)]", "family": "junctions of semiconductors and insulators", "design": {"substrate": "ScAlN2", "film": "AgCu2PS4", "fit": 1}, "method": "One abrupt interface between two stoichiometric slabs in vacuum, at 0 K, with the film strained to the substrate. Indices are on the axes of each space group's standard setting. Each crystal was relaxed beforehand in r²SCAN+rVV10 in VASP. The learned potential PET-MAD ranked its faces and endings, and with D3 chose the arrangement, and but for magnetic metals and some other magnets set the film's thinning and inner displacements and each slab's far face, which DFT holds as they are. r²SCAN+rVV10 in our DFT code (PAW, 480 eV, dipole correction) relaxed up to 6 Å on each side of the interface, and the same atoms of each slab alone, for up to three pairs of endings. The values are those of the pair with the highest work of separation less the cost of its two cuts, which is the potential's less what the bare slabs gain in DFT. Band edges are those of the unstrained bulk crystals in HSE06, plus any spin–orbit shift from r²SCAN in VASP, lined up by the atoms' potentials in each slab's middle, and followed to the interface along any field there.", "check_against_measurements": {"summary": "The valence offsets were compared with published measurements on 103 pairs, whatever face was measured, and the conduction offsets on 40, many of them derived from measured gaps. They were 0.91 and 0.93 eV off (root mean square). Half of the valence offsets were within 0.38 eV, but 19 missed by over 1 eV, and the worst by 3.9 eV. Sorted afterwards, those with a face that is said to be made neutral by a partly filled plane, or with a warning of a field, did no better than predicting no change, and those with a gap of over 6 eV were about 1.2 eV off. The work and the dipole are unchecked. About a fifth of the library was added after this comparison: most of its magnets, ordered alloys and semimetals, every crystal of over 24 atoms, and those with Pr, Nd or a noble gas.", "properties": {"valence offset": {"bar": "missed, with a mean error in a change of 0.92 eV, against a bar of 0.35 and 1.76 for predicting no change", "least_change_taken_as_resolved": "0.95 eV"}, "conduction offset": {"bar": "missed, with a mean error in a change of 0.70 eV, against a bar of 0.35 and 1.42 for predicting no change", "least_change_taken_as_resolved": "0.95 eV"}}}, "warnings": ["Under this face, ScAlN₂'s ordered cell has planes with unlike shares of Sc and Al, where a random alloy's are alike. So its bare levels and the values belong to this ordering and ending, and needn't be the alloy's.", "ScAlN₂ is a small ordered cell, which stands for a crystal whose mixed atoms are usually disordered. Its gap and band edges may differ from a random one's by a few tenths of an eV.", "Nothing tests how far the two crystals would react in time, or whether this interface could be grown. Other faces, endings or oxygen contents can give very different values."], "caution": "Some of these results are doubtful; see the notes after them.", "substrate": {"formula": "ScAlN2", "space_group": "Pmc2_1", "lattice_lengths_A": [3.322, 5.916, 4.934], "face": "(100)", "cells_in_the_ending": 1, "outer_planes_before_relaxing": "Sc₂N₂, Al₂N₂ at 1.7 Å", "on_the_relaxed_bare_face": "each element's outermost atom lies at a depth of 0.0 Å for Sc, 0.1 Å for N and 1.7 Å for Al", "hse06_gap_eV": 4.21, "r2scan_rvv10_gap_without_spin_orbit_coupling_eV": 3.37, "spin_orbit_coupling_included": false, "bare_ionisation_energy_eV": 3.92, "bare_electron_affinity_eV": -0.29}, "film": {"formula": "AgCu2PS4", "space_group": "Pmn2_1", "lattice_lengths_A": [7.581, 6.244, 6.148], "face": "(110)", "cells_in_the_ending": 1, "outer_planes_before_relaxing": "AgS, CuS at 0.4 Å, CuS at 1.2 Å, PS at 1.7 Å", "on_the_relaxed_bare_face": "each element's outermost atom lies at a depth of 0.0 Å for S, 0.6 Å for Ag, 1.0 Å for Cu and 1.6 Å for P", "note": "The lattice lengths are the unstrained crystal's, and the bare levels the strained film's.", "hse06_gap_eV": 2.49, "r2scan_rvv10_gap_without_spin_orbit_coupling_eV": 1.58, "spin_orbit_coupling_included": true, "bare_ionisation_energy_eV": 5.69, "bare_electron_affinity_eV": 3.2}, "fit": "1 cell of AgCu₂PS₄(110) on 2 of ScAlN₂(100), with [001] along [010], in 58.4 Å² and 160 atoms; the film is strained by +0.5% and −3.8% in the plane and +1.7% along its normal", "values": {"valence_offset_eV": -0.24, "conduction_offset_eV": -1.96, "work_of_separation_J_per_m2": 1.15, "shortest_distance_across_A": 1.88, "interface_dipole_eV": 1.52, "alignment": "staggered (type II), with the lower conduction edge in AgCu₂PS₄ and the higher valence edge in ScAlN₂"}, "standard_errors": {}, "definitions": {"valence_offset_eV": "The film's valence edge less the substrate's.", "conduction_offset_eV": "The film's conduction edge less the substrate's.", "work_of_separation_J_per_m2": "The energy to part the interface into two relaxed slabs, with the film still strained.", "shortest_distance_across_A": "The shortest distance between an atom of the substrate and one of the film.", "interface_dipole_eV": "How far joining raises the film's levels against the substrate's, from where a common vacuum level puts them."}, "search": ["the learned potential PET-MAD, with D3's dispersion, relaxed 32 placings of 2 pairs of endings, and has a work of separation of 1.21 J/m² for this one", "ScAlN₂ ends, before relaxing and in one cell of its face, in Sc₂N₂, Al₂N₂ at 1.7 Å", "AgCu₂PS₄ ends, before relaxing and in one cell of its face, in AgS, CuS at 0.4 Å, CuS at 1.2 Å, PS at 1.7 Å", "ScAlN₂'s indices are on its ordered cell's axes, and its (100) is the (11-20) face of its parent wurtzite"], "other_endings": ["in the same DFT with ScAlN₂ ending in Al₂N₂, Sc₂N₂ at 1.7 Å, which ranks 0.22 J/m² behind: valence offset +1.37 eV, conduction offset −0.34 eV, dipole +0.23 eV and work of separation 0.93 J/m², with a bare ionisation energy of 6.84 eV for ScAlN₂ and Cu–N nearest across (its joined cell's furthest atom, of Cu, moved 0.86 Å; less sure, for the start of a reaction or of mixing)"], "bonding": "shortest distance across 1.88 Å (Cu–N, the film's atom first); contacts within 1.17 times their covalent radii and 0.7 Å of both atoms' shortest: Cu–N 1.7 per nm² at 1.88 Å, Ag–N 1.7 per nm² at 2.14 Å, S–Sc 5.1 per nm² at 2.58–3.03 Å", "structure": {"cell_A": [[0.0, 5.916, 0.0], [-9.868, 0.0, 0.0], [0.0, 0.0, 51.84]], "symbols": "Al Al N N Sc Sc N N Al Al N N Sc Sc N N Al Al N N Sc Sc N N Al Al N N Sc Sc N N Al Al N N Sc Sc N N Al Al N N Sc Sc N N Al Al N N Sc Sc N N Al Al N N Sc Sc N N Al Al N N Sc Sc N N Al Al N N Sc Sc N N Al Al N N Sc Sc N N Al Al N N Sc Sc N N Ag S Cu S Cu S P S S P S Cu S Cu S Ag Ag S Cu S Cu S P S S P S Cu S Cu S Ag Ag S Cu S Cu S P S S P S Cu S Cu S Ag Ag S Cu S Cu S P S S P S Cu S Cu S Ag", "substrate_atoms": 96, "positions_from_the_learned_potential_A": [[-2.3, 3.69, 6.85], [-4.77, 2.23, 6.85], [-0.55, 3.84, 6.54], [-3.02, 2.08, 6.54], [-0.01, 4.91, 8.16], [-2.48, 1.0, 8.16], [-2.8, 4.82, 8.24], [-0.34, 1.1, 8.24], [-2.38, 3.89, 9.9], [-4.85, 2.03, 9.9], [-0.5, 3.8, 9.84], [-2.96, 2.11, 9.85], [-0.0, 4.88, 11.52], [-2.47, 1.04, 11.52], [-2.77, 4.83, 11.52], [-0.31, 1.09, 11.52], [-2.38, 3.9, 13.18], [-4.84, 2.01, 13.18], [-0.5, 3.78, 13.18], [-2.96, 2.13, 13.18], [-0.0, 4.88, 14.85], [-2.47, 1.04, 14.85], [-2.77, 4.83, 14.85], [-0.31, 1.09, 14.85], [-2.38, 3.9, 16.51], [-4.84, 2.01, 16.51], [-0.5, 3.78, 16.51], [-2.96, 2.13, 16.51], [-0.0, 4.88, 18.17], [-2.47, 1.04, 18.17], [-2.77, 4.83, 18.17], [-0.31, 1.09, 18.17], [-2.38, 3.9, 19.83], [-4.84, 2.01, 19.83], [-0.5, 3.78, 19.83], [-2.96, 2.13, 19.83], [-9.86, 4.9, 21.49], [-2.54, 1.04, 21.54], [-2.83, 4.83, 21.45], [-0.36, 1.07, 21.42], [-2.42, 3.93, 23.1], [-4.88, 2.0, 23.24], [-0.56, 3.76, 23.11], [-3.0, 2.15, 23.28], [-0.23, 4.86, 24.79], [-2.27, 1.13, 24.93], [-2.67, 5.05, 24.63], [-0.27, 0.97, 24.56], [-7.23, 3.69, 6.85], [-9.7, 2.23, 6.85], [-5.48, 3.84, 6.54], [-7.95, 2.08, 6.54], [-4.95, 4.91, 8.16], [-7.41, 1.0, 8.16], [-7.74, 4.82, 8.24], [-5.27, 1.1, 8.24], [-7.31, 3.89, 9.9], [-9.78, 2.03, 9.9], [-5.43, 3.8, 9.84], [-7.9, 2.11, 9.85], [-4.94, 4.88, 11.52], [-7.4, 1.04, 11.52], [-7.71, 4.83, 11.52], [-5.24, 1.09, 11.52], [-7.31, 3.9, 13.18], [-9.78, 2.01, 13.18], [-5.43, 3.78, 13.18], [-7.9, 2.13, 13.18], [-4.94, 4.88, 14.85], [-7.4, 1.04, 14.85], [-7.71, 4.83, 14.85], [-5.24, 1.09, 14.85], [-7.31, 3.9, 16.51], [-9.78, 2.01, 16.51], [-5.43, 3.78, 16.51], [-7.9, 2.13, 16.51], [-4.94, 4.88, 18.17], [-7.4, 1.04, 18.17], [-7.71, 4.83, 18.17], [-5.24, 1.09, 18.17], [-7.31, 3.9, 19.83], [-9.78, 2.01, 19.83], [-5.43, 3.78, 19.83], [-7.9, 2.13, 19.83], [-4.97, 4.87, 21.52], [-7.36, 1.03, 21.47], [-7.67, 4.84, 21.45], [-5.2, 1.1, 21.51], [-7.33, 3.9, 23.12], [-9.8, 2.01, 23.03], [-5.43, 3.82, 23.27], [-7.91, 2.13, 23.09], [-4.74, 4.94, 24.88], [-7.72, 0.94, 24.75], [-8.02, 4.88, 24.52], [-5.45, 0.96, 24.74], [-8.88, 2.05, 44.71], [-8.18, 4.31, 45.3], [-0.24, 4.64, 44.25], [-1.09, 0.76, 44.74], [-5.02, 2.01, 43.31], [-5.1, 4.04, 44.15], [-6.97, 4.73, 43.7], [-6.91, 0.89, 43.6], [-1.83, 3.6, 43.17], [-1.63, 1.56, 42.94], [-3.46, 0.77, 42.46], [-3.77, 4.41, 42.36], [-7.68, 3.99, 41.87], [-8.02, 1.74, 41.81], [-0.3, 1.15, 41.39], [-0.27, 4.55, 41.35], [-4.53, 1.69, 40.35], [-4.42, 4.15, 40.23], [-6.59, 4.68, 39.99], [-6.91, 0.99, 39.92], [-1.11, 1.73, 39.37], [-1.22, 3.96, 39.03], [-3.12, 4.69, 38.7], [-2.98, 0.82, 38.55], [-7.67, 3.78, 38.25], [-7.57, 1.73, 38.11], [-9.48, 1.0, 37.77], [-9.59, 4.69, 37.45], [-3.81, 3.97, 36.89], [-4.11, 1.74, 36.83], [-6.28, 1.23, 36.55], [-6.21, 4.67, 36.4], [-0.5, 1.68, 35.49], [-0.41, 4.16, 35.36], [-2.6, 4.68, 35.09], [-2.92, 0.99, 35.02], [-6.99, 1.73, 34.47], [-7.1, 3.96, 34.13], [-9.0, 4.69, 33.8], [-8.86, 0.82, 33.65], [-3.69, 3.78, 33.35], [-3.58, 1.73, 33.2], [-5.49, 1.0, 32.87], [-5.6, 4.69, 32.55], [-9.69, 3.97, 31.99], [-0.21, 1.78, 32.06], [-2.32, 1.21, 31.65], [-2.18, 4.68, 31.59], [-6.47, 1.53, 30.53], [-6.26, 4.07, 30.43], [-8.45, 4.7, 30.19], [-8.98, 1.01, 30.24], [-2.95, 1.56, 29.49], [-3.04, 3.82, 29.41], [-4.9, 4.55, 28.93], [-4.84, 0.69, 28.67], [-9.41, 3.8, 28.29], [-9.43, 1.7, 28.35], [-1.48, 1.07, 27.79], [-1.46, 4.85, 28.3], [-5.31, 3.63, 27.11], [-5.26, 1.36, 26.58], [-7.86, 1.04, 27.3], [-7.64, 4.2, 26.52]], "relaxed_positions_A": [[-2.3, 3.69, 6.85], [-4.77, 2.23, 6.85], [-0.55, 3.84, 6.54], [-3.02, 2.08, 6.54], [-0.01, 4.91, 8.16], [-2.48, 1.0, 8.16], [-2.8, 4.82, 8.24], [-0.34, 1.1, 8.24], [-2.38, 3.89, 9.9], [-4.85, 2.03, 9.9], [-0.5, 3.8, 9.84], [-2.96, 2.11, 9.85], [-0.0, 4.88, 11.52], [-2.47, 1.04, 11.52], [-2.77, 4.83, 11.52], [-0.31, 1.09, 11.52], [-2.38, 3.9, 13.18], [-4.84, 2.01, 13.18], [-0.5, 3.78, 13.18], [-2.96, 2.13, 13.18], [-0.0, 4.88, 14.85], [-2.47, 1.04, 14.85], [-2.77, 4.83, 14.85], [-0.31, 1.09, 14.85], [-2.38, 3.9, 16.51], [-4.84, 2.01, 16.51], [-0.5, 3.78, 16.51], [-2.96, 2.13, 16.51], [-0.0, 4.88, 18.17], [-2.47, 1.04, 18.17], [-2.77, 4.83, 18.17], [-0.31, 1.09, 18.17], [-2.38, 3.9, 19.83], [-4.84, 2.01, 19.83], [-0.5, 3.78, 19.83], [-2.96, 2.13, 19.83], [-9.87, 4.9, 21.49], [-2.54, 1.04, 21.54], [-2.83, 4.83, 21.45], [-0.37, 1.08, 21.42], [-2.42, 3.93, 23.09], [-4.88, 2.01, 23.22], [-0.56, 3.76, 23.11], [-3.0, 2.15, 23.28], [-0.23, 4.84, 24.79], [-2.29, 1.12, 24.91], [-2.68, 5.05, 24.63], [-0.27, 0.97, 24.57], [-7.23, 3.69, 6.85], [-9.7, 2.23, 6.85], [-5.48, 3.84, 6.54], [-7.95, 2.08, 6.54], [-4.95, 4.91, 8.16], [-7.41, 1.0, 8.16], [-7.74, 4.82, 8.24], [-5.27, 1.1, 8.24], [-7.31, 3.89, 9.9], [-9.78, 2.03, 9.9], [-5.43, 3.8, 9.84], [-7.9, 2.11, 9.85], [-4.94, 4.88, 11.52], [-7.4, 1.04, 11.52], [-7.71, 4.83, 11.52], [-5.24, 1.09, 11.52], [-7.31, 3.9, 13.18], [-9.78, 2.01, 13.18], [-5.43, 3.78, 13.18], [-7.9, 2.13, 13.18], [-4.94, 4.88, 14.85], [-7.4, 1.04, 14.85], [-7.71, 4.83, 14.85], [-5.24, 1.09, 14.85], [-7.31, 3.9, 16.51], [-9.78, 2.01, 16.51], [-5.43, 3.78, 16.51], [-7.9, 2.13, 16.51], [-4.94, 4.88, 18.17], [-7.4, 1.04, 18.17], [-7.71, 4.83, 18.17], [-5.24, 1.09, 18.17], [-7.31, 3.9, 19.83], [-9.78, 2.01, 19.83], [-5.43, 3.78, 19.83], [-7.9, 2.13, 19.83], [-4.97, 4.87, 21.52], [-7.37, 1.03, 21.47], [-7.69, 4.84, 21.45], [-5.21, 1.1, 21.51], [-7.33, 3.9, 23.1], [-9.8, 2.01, 23.03], [-5.43, 3.82, 23.27], [-7.91, 2.13, 23.1], [-4.76, 4.93, 24.88], [-7.74, 0.96, 24.76], [-8.02, 4.89, 24.51], [-5.44, 0.97, 24.74], [-8.9, 2.05, 44.74], [-8.2, 4.31, 45.33], [-0.26, 4.64, 44.28], [-1.11, 0.76, 44.77], [-5.04, 2.01, 43.34], [-5.12, 4.04, 44.18], [-6.99, 4.73, 43.73], [-6.93, 0.89, 43.63], [-1.84, 3.59, 43.2], [-1.64, 1.55, 42.97], [-3.48, 0.77, 42.49], [-3.79, 4.41, 42.39], [-7.69, 3.99, 41.9], [-8.03, 1.74, 41.84], [-0.31, 1.15, 41.42], [-0.29, 4.55, 41.38], [-4.55, 1.69, 40.38], [-4.44, 4.15, 40.26], [-6.6, 4.68, 40.02], [-6.92, 0.99, 39.95], [-1.13, 1.73, 39.4], [-1.24, 3.96, 39.06], [-3.14, 4.69, 38.73], [-3.0, 0.82, 38.58], [-7.69, 3.78, 38.28], [-7.59, 1.73, 38.14], [-9.49, 1.0, 37.8], [-9.6, 4.69, 37.48], [-3.83, 3.97, 36.92], [-4.12, 1.74, 36.86], [-6.3, 1.23, 36.58], [-6.23, 4.67, 36.43], [-0.52, 1.68, 35.52], [-0.42, 4.15, 35.39], [-2.62, 4.68, 35.12], [-2.94, 0.99, 35.05], [-7.01, 1.73, 34.5], [-7.12, 3.96, 34.16], [-9.02, 4.69, 33.83], [-8.88, 0.82, 33.68], [-3.7, 3.78, 33.38], [-3.6, 1.73, 33.24], [-5.5, 1.0, 32.9], [-5.62, 4.69, 32.58], [-9.71, 3.97, 32.02], [-0.21, 1.78, 32.06], [-2.34, 1.21, 31.69], [-2.2, 4.68, 31.61], [-6.43, 1.57, 30.55], [-6.27, 4.1, 30.45], [-8.49, 4.7, 30.19], [-8.94, 1.01, 30.28], [-2.96, 1.58, 29.53], [-3.03, 3.83, 29.42], [-4.9, 4.57, 28.94], [-4.85, 0.71, 28.68], [-9.4, 3.78, 28.29], [-9.41, 1.68, 28.38], [-1.49, 1.08, 27.84], [-1.44, 4.85, 28.33], [-5.32, 3.63, 27.15], [-5.18, 1.37, 26.55], [-7.85, 1.01, 27.34], [-7.64, 4.16, 26.49]], "largest_force_eV_per_A": 0.024}, "notes_on_the_results": {"warnings": ["The crystals have begun to react or mix, and the values include that. These atoms have lost at least half of their shortest bonds to their own crystal, and are bonded to the other: 1 S of AgCu₂PS₄ (from Cu to Sc)."]}, "run_times": ["structure search with the learned potential PET-MAD and D3 (160 atoms): 453 s on 16 vCPUs (AMD EPYC).", "r²SCAN+rVV10 potentials and edges of a bulk crystal in our DFT code, 2 runs (8 to 16 atoms): 4 to 9 s each on 16 vCPUs (AMD EPYC).", "HSE06 band edges of a bulk crystal in our DFT code, 2 runs (8 to 16 atoms): 5 to 15 s each on 16 vCPUs (AMD EPYC).", "r²SCAN+rVV10 relaxation of a slab in our DFT code, 5 runs (64 to 160 atoms): 88 to 676 s each on 16 vCPUs (Intel Xeon).", "r²SCAN+rVV10 single point of a slab in our DFT code, 5 runs (64 to 160 atoms): 36 to 216 s each on 16 vCPUs (Intel Xeon)."]}